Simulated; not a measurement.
{"series": "Vacancies, alone or with a guest, diffusing along the Σ3 (112)[1-10] symmetric tilt boundary of CoSi2 (fluorite)", "what_changes": "the moving element", "about": "These values are gathered from the members' own records, and the series may have further members that aren't given here. A pair of members is compared in the methods that have both. The methods disagree on it if two put it in opposite orders, each by more than any stated margin, and it's otherwise too close to tell if one is within that margin. Signs are counted likewise. A percentage is null where the mean size is within the margin. Agreement between methods doesn't show that they're right.", "quantities": [{"quantity": "migration barrier in the easiest direction, in eV", "methods_and_checks": ["r²SCAN forms and saddles in the DFT code, from a learned potential's search, with the other methods as single points on those structures, scaled to their own lattices. They're at 0 K, with one defect in a small periodic cell. Each migration barrier counts from the lowest state in its own cell, so a boundary that binds the mover can have a higher one than the crystal and still carry more. A migration barrier leaves out the cost of forming the defect. Antisites weren't sought beside a guest, while one of the host's own defects stands for any small group that was found with that atom less or more. Too few measurements could be compared to pass or fail our migration barriers in conducting compounds. The mean error of r²SCAN was 1.56 eV for 3 loosely measured activation energies of guests in films of TiN (205% of their size, with all of ours too high). Such measurements disagree widely, and a film may have open gaps between its grains. "], "members": [{"member": "B in place of Si, with one Si vacancy", "r²SCAN": 1.35, "PBEsol": 1.23, "RPBE": 1.15}, {"member": "C in place of Si, with one Si vacancy", "note": "For C in place of Si, with one Si vacancy, at the boundary: its route along [1-10] passes a form with an atom on another element's site, and such routes weren't sought systematically.", "r²SCAN": 1.48, "PBEsol": 1.74, "RPBE": 1.09}, {"member": "Al in place of Co, with one Co vacancy", "note": "At the boundary its lowest form is Al on Si, Si on Co and an empty site of Co, which in r²SCAN is 0.97 eV under the lowest listed one with no antisite. In the perfect crystal its lowest form is Al on Si, Si on Co and an empty site of Co, which in r²SCAN is 0.59 eV under the lowest listed one with no antisite. For Al in place of Co, with one Co vacancy, at the boundary: its lowest form has an atom on another element's site, and might come apart. Such forms weren't sought systematically, so other cells may have one that was missed. In r²SCAN, at the relaxations' settings, it lies 0.40 eV under the lowest relaxed form with none, from which its barriers would be that much lower. The relaxed hops of its routes don't pass that form, so its barriers assume equilibrium between the forms, and leaving it may take more. For Al in place of Co, with one Co vacancy, at the boundary: its route along [1-10] passes a form with an atom on another element's site, and such routes weren't sought systematically.", "r²SCAN": 1.96, "PBEsol": 1.81, "RPBE": 1.75}, {"member": "Al in place of Si, with one Si vacancy", "r²SCAN": 1.68, "PBEsol": 1.61, "RPBE": 1.44}, {"member": "the Si vacancy", "r²SCAN": 1.06, "PBEsol": 1.05, "RPBE": 0.93}, {"member": "P in place of Si, with one Si vacancy", "r²SCAN": 1.96, "PBEsol": 1.78, "RPBE": 1.63}, {"member": "S in place of Co, with one Co vacancy", "note": "For S in place of Co, with one Co vacancy, at the boundary: in this narrow cell it can travel through its periodic image, by a closed row of displaced atoms or by leaving a part of itself behind, which is no lone defect's route. Such forms, and the hops whose proposed paths do so, were set aside. For S in place of Co, with one Co vacancy, at the boundary: its route along [1-10] passes a form with an atom on another element's site, and such routes weren't sought systematically.", "r²SCAN": 2.46, "PBEsol": 2.44, "RPBE": 2.09}, {"member": "S in place of Si, with one Si vacancy", "r²SCAN": 1.58, "PBEsol": 1.45, "RPBE": 1.44}, {"member": "Cl in place of Co, with one Co vacancy", "note": "At the boundary its lowest form is Si on Co and an empty site of Co, which in r²SCAN is 0.05 eV under the lowest listed one with no antisite. For Cl in place of Co, with one Co vacancy, at the boundary: its lowest form has an atom on another element's site, and might come apart. Such forms weren't sought systematically, so other cells may have one that was missed. For Cl in place of Co, with one Co vacancy, at the boundary: the final single point at its highest point along [1-10] is magnetic, which lowers it by 0.09 eV in r²SCAN, and it wasn't relaxed in that state.", "r²SCAN": 2.08, "PBEsol": 1.97, "RPBE": 1.83}, {"member": "Cl in place of Si, with one Si vacancy", "r²SCAN": 1.82, "PBEsol": 1.78, "RPBE": 1.59}, {"member": "the Co vacancy", "r²SCAN": 1.68, "PBEsol": 1.59, "RPBE": 1.45}, {"member": "Cu in place of Co, with one Co vacancy", "note": "For Cu in place of Co, with one Co vacancy, at the boundary: its route along [1-10] passes a form with an atom on another element's site, and such routes weren't sought systematically.", "r²SCAN": 2.34, "PBEsol": 2.25, "RPBE": 1.95}, {"member": "Cu in place of Si, with one Si vacancy", "r²SCAN": 1.67, "PBEsol": 1.77, "RPBE": 1.44}, {"member": "As in place of Si, with one Si vacancy", "r²SCAN": 1.65, "PBEsol": 1.5, "RPBE": 1.45}, {"member": "Sb in place of Si, with one Si vacancy", "r²SCAN": 1.72, "PBEsol": 1.75, "RPBE": 1.53}], "agreement": {"margin": 0.05, "all methods": {"on_each_member's_sign": {"agree": 15, "disagree": 0}, "on_each_pair's_order": {"agree": 75, "disagree": 5, "too_close_to_tell": 25}}, "PBEsol against r²SCAN": {"on_each_member's_sign": {"agree": 15, "disagree": 0}, "on_each_pair's_order": {"agree": 79, "disagree": 4, "too_close_to_tell": 22}, "mean_difference": -0.0513, "mean_absolute_difference_as_percent_of_the_mean_size": 5.9, "mean_absolute_difference_in_changes_between_members_as_percent_of_their_mean_size": 29.8}, "RPBE against r²SCAN": {"on_each_member's_sign": {"agree": 15, "disagree": 0}, "on_each_pair's_order": {"agree": 89, "disagree": 1, "too_close_to_tell": 15}, "mean_difference": -0.249, "mean_absolute_difference_as_percent_of_the_mean_size": 14.1, "mean_absolute_difference_in_changes_between_members_as_percent_of_their_mean_size": 23.0}}}, {"quantity": "segregation energy of the lowest state, in eV (negative where it's bound)", "methods_and_checks": [{"for": ["B in place of Si, with one Si vacancy", "C in place of Si, with one Si vacancy", "the Si vacancy", "P in place of Si, with one Si vacancy", "S in place of Co, with one Co vacancy", "Cl in place of Co, with one Co vacancy"], "about": "r²SCAN forms and saddles in the DFT code, from a learned potential's search, with the other methods as single points on those structures, scaled to their own lattices. They're at 0 K, with one defect in a small periodic cell. Each migration barrier counts from the lowest state in its own cell, so a boundary that binds the mover can have a higher one than the crystal and still carry more. A migration barrier leaves out the cost of forming the defect. Antisites weren't sought beside a guest, while one of the host's own defects stands for any small group that was found with that atom less or more. Too few measurements could be compared to pass or fail our migration barriers in conducting compounds. The mean error of r²SCAN was 1.56 eV for 3 loosely measured activation energies of guests in films of TiN (205% of their size, with all of ours too high). Such measurements disagree widely, and a film may have open gaps between its grains. The perfect crystal's energy, from which a segregation energy counts, is corrected to a cell of 324 sites, by r²SCAN's change there, in every method. "}, {"for": ["Al in place of Co, with one Co vacancy", "Al in place of Si, with one Si vacancy", "S in place of Si, with one Si vacancy", "Cl in place of Si, with one Si vacancy", "the Co vacancy", "Cu in place of Co, with one Co vacancy", "Cu in place of Si, with one Si vacancy", "As in place of Si, with one Si vacancy", "Sb in place of Si, with one Si vacancy"], "about": "r²SCAN forms and saddles in the DFT code, from a learned potential's search, with the other methods as single points on those structures, scaled to their own lattices. They're at 0 K, with one defect in a small periodic cell. Each migration barrier counts from the lowest state in its own cell, so a boundary that binds the mover can have a higher one than the crystal and still carry more. A migration barrier leaves out the cost of forming the defect. Antisites weren't sought beside a guest, while one of the host's own defects stands for any small group that was found with that atom less or more. Too few measurements could be compared to pass or fail our migration barriers in conducting compounds. The mean error of r²SCAN was 1.56 eV for 3 loosely measured activation energies of guests in films of TiN (205% of their size, with all of ours too high). Such measurements disagree widely, and a film may have open gaps between its grains. "}], "members": [{"member": "B in place of Si, with one Si vacancy", "r²SCAN": -1.42, "PBEsol": -1.43, "RPBE": -1.14}, {"member": "C in place of Si, with one Si vacancy", "note": "For C in place of Si, with one Si vacancy, at the boundary: its route along [1-10] passes a form with an atom on another element's site, and such routes weren't sought systematically.", "r²SCAN": -1.08, "PBEsol": -1.11, "RPBE": -0.82}, {"member": "Al in place of Co, with one Co vacancy", "note": "At the boundary its lowest form is Al on Si, Si on Co and an empty site of Co, which in r²SCAN is 0.97 eV under the lowest listed one with no antisite. In the perfect crystal its lowest form is Al on Si, Si on Co and an empty site of Co, which in r²SCAN is 0.59 eV under the lowest listed one with no antisite. For Al in place of Co, with one Co vacancy, at the boundary: its lowest form has an atom on another element's site, and might come apart. Such forms weren't sought systematically, so other cells may have one that was missed. In r²SCAN, at the relaxations' settings, it lies 0.40 eV under the lowest relaxed form with none, from which its barriers would be that much lower. The relaxed hops of its routes don't pass that form, so its barriers assume equilibrium between the forms, and leaving it may take more. For Al in place of Co, with one Co vacancy, at the boundary: its route along [1-10] passes a form with an atom on another element's site, and such routes weren't sought systematically. For Al in place of Co, with one Co vacancy, in the perfect crystal: its lowest form has an atom on another element's site, and might come apart. Such forms weren't sought systematically, so other cells may have one that was missed. In r²SCAN, at the relaxations' settings, it lies 0.58 eV under the lowest relaxed form with none, from which its barriers would be that much lower. For Al in place of Co, with one Co vacancy, in the perfect crystal: its route in any direction passes a form with an atom on another element's site, and such routes weren't sought systematically. For Al in place of Co, with one Co vacancy, in the perfect crystal: its highest hop in any direction moves 4 atoms at once, by 8.3 Å in all, in a cell only 10.6 Å wide, so its barrier may depend on that width.", "r²SCAN": -1.29, "PBEsol": -1.28, "RPBE": -1.14}, {"member": "Al in place of Si, with one Si vacancy", "note": "For Al in place of Si, with one Si vacancy, in the perfect crystal: the final single point at its highest point in any direction is magnetic, which lowers it by 0.07 eV in r²SCAN, and it wasn't relaxed in that state.", "r²SCAN": -1.35, "PBEsol": -1.33, "RPBE": -1.11}, {"member": "the Si vacancy", "r²SCAN": -0.78, "PBEsol": -0.81, "RPBE": -0.64}, {"member": "P in place of Si, with one Si vacancy", "r²SCAN": -0.8, "PBEsol": -0.83, "RPBE": -0.66}, {"member": "S in place of Co, with one Co vacancy", "note": "For S in place of Co, with one Co vacancy, at the boundary: in this narrow cell it can travel through its periodic image, by a closed row of displaced atoms or by leaving a part of itself behind, which is no lone defect's route. Such forms, and the hops whose proposed paths do so, were set aside. For S in place of Co, with one Co vacancy, at the boundary: its route along [1-10] passes a form with an atom on another element's site, and such routes weren't sought systematically. For S in place of Co, with one Co vacancy, in the perfect crystal: its route in any direction passes a form with an atom on another element's site, and such routes weren't sought systematically.", "r²SCAN": -1.16, "PBEsol": -1.18, "RPBE": -0.99}, {"member": "S in place of Si, with one Si vacancy", "r²SCAN": -0.9, "PBEsol": -0.93, "RPBE": -0.86}, {"member": "Cl in place of Co, with one Co vacancy", "note": "At the boundary its lowest form is Si on Co and an empty site of Co, which in r²SCAN is 0.05 eV under the lowest listed one with no antisite. For Cl in place of Co, with one Co vacancy, at the boundary: its lowest form has an atom on another element's site, and might come apart. Such forms weren't sought systematically, so other cells may have one that was missed. For Cl in place of Co, with one Co vacancy, at the boundary: the final single point at its highest point along [1-10] is magnetic, which lowers it by 0.09 eV in r²SCAN, and it wasn't relaxed in that state. For Cl in place of Co, with one Co vacancy, in the perfect crystal: its route in any direction passes a form with an atom on another element's site, and such routes weren't sought systematically.", "r²SCAN": -1.14, "PBEsol": -1.11, "RPBE": -1.02}, {"member": "Cl in place of Si, with one Si vacancy", "r²SCAN": -1.6, "PBEsol": -1.57, "RPBE": -1.47}, {"member": "the Co vacancy", "r²SCAN": -0.82, "PBEsol": -0.77, "RPBE": -0.71}, {"member": "Cu in place of Co, with one Co vacancy", "note": "For Cu in place of Co, with one Co vacancy, at the boundary: its route along [1-10] passes a form with an atom on another element's site, and such routes weren't sought systematically. For Cu in place of Co, with one Co vacancy, in the perfect crystal: its route in any direction passes a form with an atom on another element's site, and such routes weren't sought systematically.", "r²SCAN": -1.0, "PBEsol": -0.99, "RPBE": -0.93}, {"member": "Cu in place of Si, with one Si vacancy", "note": "For Cu in place of Si, with one Si vacancy, in the perfect crystal: its route in any direction passes a form with an atom on another element's site, and such routes weren't sought systematically. For Cu in place of Si, with one Si vacancy, in the perfect crystal: the final single point at its highest point in any direction is magnetic, which lowers it by 0.06 eV in r²SCAN, and it wasn't relaxed in that state.", "r²SCAN": -1.95, "PBEsol": -2.0, "RPBE": -1.7}, {"member": "As in place of Si, with one Si vacancy", "r²SCAN": -0.96, "PBEsol": -1.03, "RPBE": -0.88}, {"member": "Sb in place of Si, with one Si vacancy", "r²SCAN": -1.61, "PBEsol": -1.54, "RPBE": -1.46}], "agreement": {"margin": 0.05, "all methods": {"on_each_member's_sign": {"agree": 15, "disagree": 0}, "on_each_pair's_order": {"agree": 91, "disagree": 2, "too_close_to_tell": 12}}, "PBEsol against r²SCAN": {"on_each_member's_sign": {"agree": 15, "disagree": 0}, "on_each_pair's_order": {"agree": 97, "disagree": 0, "too_close_to_tell": 8}, "mean_difference": -0.00333, "mean_absolute_difference_as_percent_of_the_mean_size": 2.7, "mean_absolute_difference_in_changes_between_members_as_percent_of_their_mean_size": 11.4}, "RPBE against r²SCAN": {"on_each_member's_sign": {"agree": 15, "disagree": 0}, "on_each_pair's_order": {"agree": 92, "disagree": 2, "too_close_to_tell": 11}, "mean_difference": 0.155, "mean_absolute_difference_as_percent_of_the_mean_size": 13.0, "mean_absolute_difference_in_changes_between_members_as_percent_of_their_mean_size": 21.0}}}, {"quantity": "migration barrier in the easiest direction less the perfect crystal's, in eV", "methods_and_checks": ["r²SCAN forms and saddles in the DFT code, from a learned potential's search, with the other methods as single points on those structures, scaled to their own lattices. They're at 0 K, with one defect in a small periodic cell. Each migration barrier counts from the lowest state in its own cell, so a boundary that binds the mover can have a higher one than the crystal and still carry more. A migration barrier leaves out the cost of forming the defect. Antisites weren't sought beside a guest, while one of the host's own defects stands for any small group that was found with that atom less or more. Too few measurements could be compared to pass or fail our migration barriers in conducting compounds. The mean error of r²SCAN was 1.56 eV for 3 loosely measured activation energies of guests in films of TiN (205% of their size, with all of ours too high). Such measurements disagree widely, and a film may have open gaps between its grains. "], "members": [{"member": "B in place of Si, with one Si vacancy", "r²SCAN": -0.07, "PBEsol": -0.27, "RPBE": -0.2}, {"member": "C in place of Si, with one Si vacancy", "note": "For C in place of Si, with one Si vacancy, at the boundary: its route along [1-10] passes a form with an atom on another element's site, and such routes weren't sought systematically.", "r²SCAN": -0.06, "PBEsol": 0.37, "RPBE": -0.22}, {"member": "Al in place of Co, with one Co vacancy", "note": "At the boundary its lowest form is Al on Si, Si on Co and an empty site of Co, which in r²SCAN is 0.97 eV under the lowest listed one with no antisite. In the perfect crystal its lowest form is Al on Si, Si on Co and an empty site of Co, which in r²SCAN is 0.59 eV under the lowest listed one with no antisite. For Al in place of Co, with one Co vacancy, at the boundary: its lowest form has an atom on another element's site, and might come apart. Such forms weren't sought systematically, so other cells may have one that was missed. In r²SCAN, at the relaxations' settings, it lies 0.40 eV under the lowest relaxed form with none, from which its barriers would be that much lower. The relaxed hops of its routes don't pass that form, so its barriers assume equilibrium between the forms, and leaving it may take more. For Al in place of Co, with one Co vacancy, at the boundary: its route along [1-10] passes a form with an atom on another element's site, and such routes weren't sought systematically. For Al in place of Co, with one Co vacancy, in the perfect crystal: its lowest form has an atom on another element's site, and might come apart. Such forms weren't sought systematically, so other cells may have one that was missed. In r²SCAN, at the relaxations' settings, it lies 0.58 eV under the lowest relaxed form with none, from which its barriers would be that much lower. For Al in place of Co, with one Co vacancy, in the perfect crystal: its route in any direction passes a form with an atom on another element's site, and such routes weren't sought systematically. For Al in place of Co, with one Co vacancy, in the perfect crystal: its highest hop in any direction moves 4 atoms at once, by 8.3 Å in all, in a cell only 10.6 Å wide, so its barrier may depend on that width.", "r²SCAN": -0.74, "PBEsol": -0.79, "RPBE": -0.59}, {"member": "Al in place of Si, with one Si vacancy", "note": "For Al in place of Si, with one Si vacancy, in the perfect crystal: the final single point at its highest point in any direction is magnetic, which lowers it by 0.07 eV in r²SCAN, and it wasn't relaxed in that state.", "r²SCAN": -0.1, "PBEsol": -0.12, "RPBE": -0.18}, {"member": "the Si vacancy", "r²SCAN": -0.86, "PBEsol": -0.68, "RPBE": -0.71}, {"member": "P in place of Si, with one Si vacancy", "r²SCAN": -0.04, "PBEsol": -0.1, "RPBE": -0.14}, {"member": "S in place of Co, with one Co vacancy", "note": "For S in place of Co, with one Co vacancy, at the boundary: in this narrow cell it can travel through its periodic image, by a closed row of displaced atoms or by leaving a part of itself behind, which is no lone defect's route. Such forms, and the hops whose proposed paths do so, were set aside. For S in place of Co, with one Co vacancy, at the boundary: its route along [1-10] passes a form with an atom on another element's site, and such routes weren't sought systematically. For S in place of Co, with one Co vacancy, in the perfect crystal: its route in any direction passes a form with an atom on another element's site, and such routes weren't sought systematically.", "r²SCAN": 0.04, "PBEsol": 0.09, "RPBE": -0.02}, {"member": "S in place of Si, with one Si vacancy", "r²SCAN": -0.5, "PBEsol": -0.42, "RPBE": -0.29}, {"member": "Cl in place of Co, with one Co vacancy", "note": "At the boundary its lowest form is Si on Co and an empty site of Co, which in r²SCAN is 0.05 eV under the lowest listed one with no antisite. For Cl in place of Co, with one Co vacancy, at the boundary: its lowest form has an atom on another element's site, and might come apart. Such forms weren't sought systematically, so other cells may have one that was missed. For Cl in place of Co, with one Co vacancy, at the boundary: the final single point at its highest point along [1-10] is magnetic, which lowers it by 0.09 eV in r²SCAN, and it wasn't relaxed in that state. For Cl in place of Co, with one Co vacancy, in the perfect crystal: its route in any direction passes a form with an atom on another element's site, and such routes weren't sought systematically.", "r²SCAN": -0.64, "PBEsol": -0.66, "RPBE": -0.53}, {"member": "Cl in place of Si, with one Si vacancy", "r²SCAN": -0.12, "PBEsol": 0.06, "RPBE": -0.01}, {"member": "the Co vacancy", "r²SCAN": -0.94, "PBEsol": -0.97, "RPBE": -0.87}, {"member": "Cu in place of Co, with one Co vacancy", "note": "For Cu in place of Co, with one Co vacancy, at the boundary: its route along [1-10] passes a form with an atom on another element's site, and such routes weren't sought systematically. For Cu in place of Co, with one Co vacancy, in the perfect crystal: its route in any direction passes a form with an atom on another element's site, and such routes weren't sought systematically.", "r²SCAN": -0.34, "PBEsol": -0.26, "RPBE": -0.2}, {"member": "Cu in place of Si, with one Si vacancy", "note": "For Cu in place of Si, with one Si vacancy, in the perfect crystal: its route in any direction passes a form with an atom on another element's site, and such routes weren't sought systematically. For Cu in place of Si, with one Si vacancy, in the perfect crystal: the final single point at its highest point in any direction is magnetic, which lowers it by 0.06 eV in r²SCAN, and it wasn't relaxed in that state.", "r²SCAN": 0.33, "PBEsol": 0.45, "RPBE": 0.28}, {"member": "As in place of Si, with one Si vacancy", "r²SCAN": -0.36, "PBEsol": -0.26, "RPBE": -0.21}, {"member": "Sb in place of Si, with one Si vacancy", "r²SCAN": 0.11, "PBEsol": 0.31, "RPBE": 0.17}], "agreement": {"margin": 0.05, "all methods": {"on_each_member's_sign": {"agree": 11, "disagree": 2, "too_close_to_tell": 2}, "on_each_pair's_order": {"agree": 83, "disagree": 6, "too_close_to_tell": 16}}, "PBEsol against r²SCAN": {"on_each_member's_sign": {"agree": 11, "disagree": 2, "too_close_to_tell": 2}, "on_each_pair's_order": {"agree": 88, "disagree": 4, "too_close_to_tell": 13}, "mean_difference": 0.0693, "mean_absolute_difference_as_percent_of_the_mean_size": 34.3, "mean_absolute_difference_in_changes_between_members_as_percent_of_their_mean_size": 37.4}, "RPBE against r²SCAN": {"on_each_member's_sign": {"agree": 12, "disagree": 0, "too_close_to_tell": 3}, "on_each_pair's_order": {"agree": 87, "disagree": 2, "too_close_to_tell": 16}, "mean_difference": 0.038, "mean_absolute_difference_as_percent_of_the_mean_size": 33.0, "mean_absolute_difference_in_changes_between_members_as_percent_of_their_mean_size": 32.0}}}, {"quantity": "activation energy of that mover's dilute flux in the easiest direction less the perfect crystal's, in eV (with the segregation energy counted)", "methods_and_checks": [{"for": ["B in place of Si, with one Si vacancy", "C in place of Si, with one Si vacancy", "the Si vacancy", "P in place of Si, with one Si vacancy", "S in place of Co, with one Co vacancy", "Cl in place of Co, with one Co vacancy"], "about": "r²SCAN forms and saddles in the DFT code, from a learned potential's search, with the other methods as single points on those structures, scaled to their own lattices. They're at 0 K, with one defect in a small periodic cell. Each migration barrier counts from the lowest state in its own cell, so a boundary that binds the mover can have a higher one than the crystal and still carry more. A migration barrier leaves out the cost of forming the defect. Antisites weren't sought beside a guest, while one of the host's own defects stands for any small group that was found with that atom less or more. Too few measurements could be compared to pass or fail our migration barriers in conducting compounds. The mean error of r²SCAN was 1.56 eV for 3 loosely measured activation energies of guests in films of TiN (205% of their size, with all of ours too high). Such measurements disagree widely, and a film may have open gaps between its grains. The perfect crystal's energy, from which a segregation energy counts, is corrected to a cell of 324 sites, by r²SCAN's change there, in every method. "}, {"for": ["Al in place of Co, with one Co vacancy", "Al in place of Si, with one Si vacancy", "S in place of Si, with one Si vacancy", "Cl in place of Si, with one Si vacancy", "the Co vacancy", "Cu in place of Co, with one Co vacancy", "Cu in place of Si, with one Si vacancy", "As in place of Si, with one Si vacancy", "Sb in place of Si, with one Si vacancy"], "about": "r²SCAN forms and saddles in the DFT code, from a learned potential's search, with the other methods as single points on those structures, scaled to their own lattices. They're at 0 K, with one defect in a small periodic cell. Each migration barrier counts from the lowest state in its own cell, so a boundary that binds the mover can have a higher one than the crystal and still carry more. A migration barrier leaves out the cost of forming the defect. Antisites weren't sought beside a guest, while one of the host's own defects stands for any small group that was found with that atom less or more. Too few measurements could be compared to pass or fail our migration barriers in conducting compounds. The mean error of r²SCAN was 1.56 eV for 3 loosely measured activation energies of guests in films of TiN (205% of their size, with all of ours too high). Such measurements disagree widely, and a film may have open gaps between its grains. "}], "members": [{"member": "B in place of Si, with one Si vacancy", "r²SCAN": -1.48, "PBEsol": -1.7, "RPBE": -1.34}, {"member": "C in place of Si, with one Si vacancy", "note": "For C in place of Si, with one Si vacancy, at the boundary: its route along [1-10] passes a form with an atom on another element's site, and such routes weren't sought systematically.", "r²SCAN": -1.13, "PBEsol": -0.74, "RPBE": -1.03}, {"member": "Al in place of Co, with one Co vacancy", "note": "At the boundary its lowest form is Al on Si, Si on Co and an empty site of Co, which in r²SCAN is 0.97 eV under the lowest listed one with no antisite. In the perfect crystal its lowest form is Al on Si, Si on Co and an empty site of Co, which in r²SCAN is 0.59 eV under the lowest listed one with no antisite. For Al in place of Co, with one Co vacancy, at the boundary: its lowest form has an atom on another element's site, and might come apart. Such forms weren't sought systematically, so other cells may have one that was missed. In r²SCAN, at the relaxations' settings, it lies 0.40 eV under the lowest relaxed form with none, from which its barriers would be that much lower. The relaxed hops of its routes don't pass that form, so its barriers assume equilibrium between the forms, and leaving it may take more. For Al in place of Co, with one Co vacancy, at the boundary: its route along [1-10] passes a form with an atom on another element's site, and such routes weren't sought systematically. For Al in place of Co, with one Co vacancy, in the perfect crystal: its lowest form has an atom on another element's site, and might come apart. Such forms weren't sought systematically, so other cells may have one that was missed. In r²SCAN, at the relaxations' settings, it lies 0.58 eV under the lowest relaxed form with none, from which its barriers would be that much lower. For Al in place of Co, with one Co vacancy, in the perfect crystal: its route in any direction passes a form with an atom on another element's site, and such routes weren't sought systematically. For Al in place of Co, with one Co vacancy, in the perfect crystal: its highest hop in any direction moves 4 atoms at once, by 8.3 Å in all, in a cell only 10.6 Å wide, so its barrier may depend on that width.", "r²SCAN": -2.03, "PBEsol": -2.06, "RPBE": -1.74}, {"member": "Al in place of Si, with one Si vacancy", "note": "For Al in place of Si, with one Si vacancy, in the perfect crystal: the final single point at its highest point in any direction is magnetic, which lowers it by 0.07 eV in r²SCAN, and it wasn't relaxed in that state.", "r²SCAN": -1.45, "PBEsol": -1.45, "RPBE": -1.29}, {"member": "the Si vacancy", "r²SCAN": -1.63, "PBEsol": -1.49, "RPBE": -1.34}, {"member": "P in place of Si, with one Si vacancy", "r²SCAN": -0.84, "PBEsol": -0.94, "RPBE": -0.8}, {"member": "S in place of Co, with one Co vacancy", "note": "For S in place of Co, with one Co vacancy, at the boundary: in this narrow cell it can travel through its periodic image, by a closed row of displaced atoms or by leaving a part of itself behind, which is no lone defect's route. Such forms, and the hops whose proposed paths do so, were set aside. For S in place of Co, with one Co vacancy, at the boundary: its route along [1-10] passes a form with an atom on another element's site, and such routes weren't sought systematically. For S in place of Co, with one Co vacancy, in the perfect crystal: its route in any direction passes a form with an atom on another element's site, and such routes weren't sought systematically.", "r²SCAN": -1.12, "PBEsol": -1.09, "RPBE": -1.0}, {"member": "S in place of Si, with one Si vacancy", "r²SCAN": -1.4, "PBEsol": -1.35, "RPBE": -1.15}, {"member": "Cl in place of Co, with one Co vacancy", "note": "At the boundary its lowest form is Si on Co and an empty site of Co, which in r²SCAN is 0.05 eV under the lowest listed one with no antisite. For Cl in place of Co, with one Co vacancy, at the boundary: its lowest form has an atom on another element's site, and might come apart. Such forms weren't sought systematically, so other cells may have one that was missed. For Cl in place of Co, with one Co vacancy, at the boundary: the final single point at its highest point along [1-10] is magnetic, which lowers it by 0.09 eV in r²SCAN, and it wasn't relaxed in that state. For Cl in place of Co, with one Co vacancy, in the perfect crystal: its route in any direction passes a form with an atom on another element's site, and such routes weren't sought systematically.", "r²SCAN": -1.77, "PBEsol": -1.77, "RPBE": -1.55}, {"member": "Cl in place of Si, with one Si vacancy", "r²SCAN": -1.72, "PBEsol": -1.52, "RPBE": -1.49}, {"member": "the Co vacancy", "r²SCAN": -1.77, "PBEsol": -1.74, "RPBE": -1.58}, {"member": "Cu in place of Co, with one Co vacancy", "note": "For Cu in place of Co, with one Co vacancy, at the boundary: its route along [1-10] passes a form with an atom on another element's site, and such routes weren't sought systematically. For Cu in place of Co, with one Co vacancy, in the perfect crystal: its route in any direction passes a form with an atom on another element's site, and such routes weren't sought systematically.", "r²SCAN": -1.34, "PBEsol": -1.24, "RPBE": -1.13}, {"member": "Cu in place of Si, with one Si vacancy", "note": "For Cu in place of Si, with one Si vacancy, in the perfect crystal: its route in any direction passes a form with an atom on another element's site, and such routes weren't sought systematically. For Cu in place of Si, with one Si vacancy, in the perfect crystal: the final single point at its highest point in any direction is magnetic, which lowers it by 0.06 eV in r²SCAN, and it wasn't relaxed in that state.", "r²SCAN": -1.61, "PBEsol": -1.55, "RPBE": -1.42}, {"member": "As in place of Si, with one Si vacancy", "r²SCAN": -1.32, "PBEsol": -1.29, "RPBE": -1.1}, {"member": "Sb in place of Si, with one Si vacancy", "r²SCAN": -1.5, "PBEsol": -1.23, "RPBE": -1.29}], "agreement": {"margin": 0.05, "all methods": {"on_each_member's_sign": {"agree": 15, "disagree": 0}, "on_each_pair's_order": {"agree": 81, "disagree": 6, "too_close_to_tell": 18}}, "PBEsol against r²SCAN": {"on_each_member's_sign": {"agree": 15, "disagree": 0}, "on_each_pair's_order": {"agree": 84, "disagree": 6, "too_close_to_tell": 15}, "mean_difference": 0.0633, "mean_absolute_difference_as_percent_of_the_mean_size": 7.5, "mean_absolute_difference_in_changes_between_members_as_percent_of_their_mean_size": 46.7}, "RPBE against r²SCAN": {"on_each_member's_sign": {"agree": 15, "disagree": 0}, "on_each_pair's_order": {"agree": 90, "disagree": 0, "too_close_to_tell": 15}, "mean_difference": 0.191, "mean_absolute_difference_as_percent_of_the_mean_size": 12.9, "mean_absolute_difference_in_changes_between_members_as_percent_of_their_mean_size": 22.6}}}]}